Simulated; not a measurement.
{"formula": "Ba2Ge5N8", "space_group": "Pmn2_1", "property": "band gap", "method": {"name": "HSE06, without phonons or spin–orbit coupling, but for the values that name the coupling", "program": "dft", "known_error": "In our tests on 150 semiconductors to which it gave 1 to 4 eV, HSE06 missed the measured gap by 0.3 eV on average, and was up to about 1 eV too narrow in ionic ones."}, "notes": ["Coordinates of k are in the reciprocal axes of the conventional cell."], "values": {"band_gap_eV": 3.39, "gap_type": "direct", "valence_top_at": "Γ", "conduction_bottom_at": "Γ", "least_direct_gap_eV": 3.39, "band_gap_with_spin_orbit_eV": 3.39}, "structure": {"cell": {"a": 6.069, "b": 7.225, "c": 9.898}, "sites": [["Ba", "2a", 0, 0.1204, 0], ["Ba", "2a", 0, 0.1376, 0.3655], ["Ge", "2a", 0, 0.5821, 0.907], ["Ge", "2a", 0, 0.6001, 0.4687], ["Ge", "2a", 0, 0.9463, 0.6901], ["Ge", "4b", 0.2472, 0.6671, 0.1862], ["N", "2a", 0, 0.4135, 0.5964], ["N", "2a", 0, 0.5679, 0.0975], ["N", "2a", 0, 0.8162, 0.8509], ["N", "2a", 0, 0.8343, 0.5243], ["N", "4b", 0.2464, 0.9156, 0.1975], ["N", "4b", 0.2479, 0.5538, 0.358]], "relaxed_in": "r²SCAN", "starting_structure": "a guess, made by putting other elements into another crystal's structure, and relaxing or resizing it with learned potentials"}, "ground_state": {"method": "r²SCAN", "program": "dft", "energy_above_hull_meV_per_atom": 0, "band_gap_eV": 2.55, "magnetic_order": "none"}, "notes_on_the_results": {"notes": ["The valence bands are as high at a point near k = (0, 0.19, 0), to within 0.01 eV.", "Spin–orbit coupling doesn't change the gap in r²SCAN on this structure, and so is taken not to change HSE06's."]}, "run_times": {"this_property": ["HSE06 single point with band energies (30 atoms, 24 k-points, bands at 6 k-points): 3.7 min on 16 vCPUs (Intel Xeon).", "r²SCAN+SOC single point with band energies (30 atoms, 24 k-points, with a search for the band edges over many further k-points): 3.0 min on 16 vCPUs (AMD EPYC).", "Together these used 1.8 vCPU-hours.", "Of these, the runs added for a study of the band edges with spin–orbit coupling (methods run: r²SCAN+SOC) used 48 vCPU-minutes.", "A calculation may also rest on runs that weren't added for it."]}}